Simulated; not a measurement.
{"material": "Aea2 Si₂CN₄(100) on I-42d SiO₂(110)", "family": "junctions of semiconductors and insulators", "design": {"substrate": "SiO2 I-42d", "film": "Si2CN4", "fit": 1}, "method": "One abrupt interface between two stoichiometric slabs in vacuum, at 0 K, with the film strained to the substrate. Indices are on the axes of each space group's standard setting. Each crystal was relaxed beforehand in r²SCAN+rVV10 in VASP. The learned potential PET-MAD ranked its faces and endings, and with D3 chose the arrangement, and but for magnetic metals and some other magnets set the film's thinning and inner displacements and each slab's far face, which DFT holds as they are. r²SCAN+rVV10 in our DFT code (PAW, 480 eV, dipole correction) relaxed up to 6 Å on each side of the interface, and the same atoms of each slab alone, for up to three pairs of endings. The values are those of the pair with the highest work of separation less the cost of its two cuts, which is the potential's less what the bare slabs gain in DFT. That pair's bare substrate is then looked up in a table, made once beforehand, of the slabs that this library's calculations relaxed for the same cut of that face. The lowest in the same cell and on the same k-mesh is taken, unless one on another mesh, or in a smaller cell that tiles this one, is clearly lower. Any with more paired anions is passed over. The table's slab is run as it stands, in this cell and on this k-mesh, and here it's 0.97 J/m² lower than the search's own. So the work of separation, the substrate's bare levels and the dipole are that slab's. The bare film is the search's own, and may not be its lowest. The field that carries the joined cell's band edges to the interface is still fitted with the search's own slab. Band edges are those of the unstrained bulk crystals in HSE06, plus any spin–orbit shift, lined up by the atoms' potentials in each slab's middle, and followed to the interface along any field there.", "check_against_measurements": {"summary": "The valence offsets were compared with published measurements on 103 pairs, whatever face was measured, and the conduction offsets on 40, many of them derived from measured gaps. They were 0.91 and 0.93 eV off (root mean square). Half of the valence offsets were within 0.38 eV, but 19 missed by over 1 eV, and the worst by 3.9 eV. Sorted afterwards, those with a face that is said to be made neutral by a partly filled plane, or with a warning of a field, did no better than predicting no change, and those with a gap of over 6 eV were about 1.2 eV off. The work and the dipole are unchecked. About a fifth of the library was added after this comparison: most of its magnets, ordered alloys and semimetals, every crystal of over 24 atoms, and those with Pr, Nd or a noble gas.", "properties": {"valence offset": {"bar": "missed, with a mean error in a change of 0.92 eV, against a bar of 0.35 and 1.76 for predicting no change", "least_change_taken_as_resolved": "0.95 eV"}, "conduction offset": {"bar": "missed, with a mean error in a change of 0.70 eV, against a bar of 0.35 and 1.42 for predicting no change", "least_change_taken_as_resolved": "0.95 eV"}}}, "known_limit": "Our DFT code often warns that a k-mesh, which is shifted off Γ, lacks the crystal's symmetry. For 107 bulk crystals with that warning, the HSE06 gaps were within 0.1 eV of VASP's. Its effect on the slabs is untested.", "warnings": ["Nothing tests how far the two crystals would react in time, or whether this interface could be grown. Other faces, endings or oxygen contents can give very different values."], "caution": "Some of these results are doubtful; see the notes after them.", "substrate": {"formula": "SiO2", "space_group": "I-42d", "lattice_lengths_A": [4.886, 4.886, 7.298], "face": "(110)", "cells_in_the_ending": 1, "outer_planes_before_relaxing": "O, Si at 0.5 Å, O at 1.0 Å, O at 1.7 Å", "on_the_relaxed_bare_face": "each element's outermost atom lies at a depth of 0.0 Å for O and 1.2 Å for Si", "hse06_gap_eV": 7.83, "r2scan_rvv10_gap_without_spin_orbit_coupling_eV": 6.53, "spin_orbit_coupling_included": false, "bare_ionisation_energy_eV": 9.67, "bare_electron_affinity_eV": 1.84}, "film": {"formula": "Si2CN4", "space_group": "Aea2", "lattice_lengths_A": [5.447, 13.937, 4.835], "face": "(100)", "cells_in_the_ending": 1, "outer_planes_before_relaxing": "SiN, CN₂ at 0.7 Å, SiN at 1.3 Å, SiN at 2.8 Å", "on_the_relaxed_bare_face": "each element's outermost atom lies at a depth of 0.0 Å for N, 0.3 Å for C and 0.4 Å for Si", "note": "The lattice lengths are the unstrained crystal's, and the bare levels the strained film's.", "hse06_gap_eV": 5.76, "r2scan_rvv10_gap_without_spin_orbit_coupling_eV": 4.9, "spin_orbit_coupling_included": false, "bare_ionisation_energy_eV": 7.69, "bare_electron_affinity_eV": 1.93}, "fit": "3 cells of Si₂CN₄(100) on 4 of SiO₂(110), with [01-3] along [1-11], in 100.8 Å² and 279 atoms; the film is strained by +0.6% and −0.9% in the plane and +0.2% along its normal", "values": {"valence_offset_eV": 2.18, "conduction_offset_eV": 0.11, "work_of_separation_J_per_m2": 1.21, "shortest_distance_across_A": 1.62, "interface_dipole_eV": 0.2, "alignment": "between types I and II, as the two conduction edges are nearly level"}, "standard_errors": {}, "definitions": {"valence_offset_eV": "The film's valence edge less the substrate's.", "conduction_offset_eV": "The film's conduction edge less the substrate's.", "work_of_separation_J_per_m2": "The energy to part the interface into two relaxed slabs, with the film still strained.", "shortest_distance_across_A": "The shortest distance between an atom of the substrate and one of the film.", "interface_dipole_eV": "How far joining raises the film's levels against the substrate's, from where a common vacuum level puts them."}, "search": ["the learned potential PET-MAD, with D3's dispersion, relaxed 32 placings, and has a work of separation of 2.21 J/m² for this one, against its own bare slabs", "SiO₂ ends, before relaxing and in one cell of its face, in O, Si at 0.5 Å, O at 1.0 Å, O at 1.7 Å", "Si₂CN₄ ends, before relaxing and in one cell of its face, in SiN, CN₂ at 0.7 Å, SiN at 1.3 Å, SiN at 2.8 Å"], "other_endings": [], "bonding": "shortest distance across 1.62 Å (Si–O, the film's atom first); contacts within 1.17 times their covalent radii and 0.7 Å of both atoms' shortest: Si–O 4.0 per nm² at 1.62–1.69 Å, N–Si 4.0 per nm² at 1.70–1.82 Å", "structure": {"cell_A": [[10.05, 0.0, 0.0], [-0.55, 10.035, 0.0], [0.0, 0.0, 50.4]], "symbols": "O Si O O Si O O Si O O Si O O Si O O Si O O Si O O Si O O Si O O Si O O Si O O Si O O Si O O Si O O Si O O Si O O Si O O Si O O Si O O Si O O Si O O Si O O Si O O Si O O Si O O Si O O Si O O Si O O Si O O Si O O Si O O Si O O Si O O Si O O Si O O Si O O Si O O Si O O Si O O Si O O Si O O Si O O Si O O Si O N Si N C N Si N N Si N C N Si N N Si N C N Si N N Si N C N Si N N Si N C N Si N N Si N C N Si N N Si N C N Si N N Si N C N Si N N Si N C N Si N N Si N C N Si N N Si N C N Si N N Si N C N Si N N Si N C N Si N N Si N C N Si N N Si N C N Si N N Si N C N Si N N Si N C N Si N N Si N C N Si N N Si N C N Si N N Si N C N Si N N Si N C N Si N", "substrate_atoms": 132, "positions_from_the_learned_potential_A": [[0.73, 2.08, 6.72], [1.91, 2.48, 7.57], [2.5, 3.94, 7.85], [2.73, 1.49, 8.54], [1.98, 10.01, 9.06], [0.75, 4.74, 9.59], [3.26, 4.74, 10.29], [-0.54, 10.03, 10.81], [0.19, 1.53, 11.3], [0.05, 4.03, 12.05], [-0.14, 2.51, 12.54], [3.38, 2.24, 13.04], [0.86, 2.24, 13.78], [2.38, 2.51, 14.27], [2.56, 4.03, 14.76], [2.7, 1.53, 15.51], [2.51, 0.0, 16.0], [0.73, 4.75, 16.49], [3.24, 4.75, 17.24], [0.0, -0.0, 17.73], [0.19, 1.53, 18.22], [0.05, 4.03, 18.96], [-0.14, 2.51, 19.45], [3.36, 2.38, 19.97], [0.87, 2.4, 20.71], [2.38, 2.57, 21.23], [2.7, 3.93, 22.07], [2.59, 1.36, 22.27], [1.71, 9.85, 22.51], [1.4, 5.02, 24.1], [4.05, 5.03, 24.16], [9.47, 9.62, 24.36], [0.86, 0.54, 25.31], [0.45, 7.1, 6.72], [1.63, 7.49, 7.57], [2.22, 8.96, 7.85], [2.46, 6.5, 8.54], [2.25, 4.99, 9.06], [0.48, 9.76, 9.59], [2.99, 9.75, 10.29], [-0.26, 5.02, 10.81], [-0.09, 6.55, 11.3], [-0.22, 9.05, 12.05], [-0.41, 7.53, 12.54], [3.1, 7.26, 13.04], [0.59, 7.26, 13.78], [2.1, 7.53, 14.27], [2.29, 9.05, 14.76], [2.43, 6.54, 15.51], [2.24, 5.02, 16.0], [0.45, 9.76, 16.49], [2.96, 9.76, 17.24], [-0.27, 5.02, 17.73], [-0.09, 6.54, 18.22], [-0.22, 9.05, 18.96], [-0.41, 7.53, 19.45], [3.12, 7.1, 19.86], [0.57, 7.0, 20.64], [2.09, 7.35, 21.07], [2.09, 8.95, 21.25], [2.59, 6.53, 22.37], [2.73, 5.12, 23.18], [0.15, 9.6, 22.91], [2.75, 9.38, 23.67], [0.07, 4.22, 24.51], [8.88, 4.94, 25.27], [5.75, 2.08, 6.72], [6.93, 2.48, 7.57], [7.52, 3.94, 7.85], [7.76, 1.49, 8.54], [7.0, 10.01, 9.06], [5.78, 4.74, 9.59], [8.29, 4.74, 10.29], [4.49, 10.03, 10.81], [5.21, 1.53, 11.3], [5.08, 4.03, 12.05], [4.89, 2.51, 12.54], [8.4, 2.24, 13.04], [5.89, 2.24, 13.78], [7.4, 2.51, 14.27], [7.59, 4.03, 14.76], [7.72, 1.53, 15.51], [7.54, -0.0, 16.0], [5.75, 4.75, 16.49], [8.26, 4.75, 17.24], [5.03, -0.0, 17.73], [5.21, 1.53, 18.22], [5.08, 4.03, 18.96], [4.89, 2.51, 19.45], [8.42, 2.15, 19.97], [5.85, 2.09, 20.66], [7.34, 2.46, 21.13], [7.34, 4.04, 21.42], [7.61, 1.55, 22.43], [7.24, 0.18, 23.2], [6.56, 4.96, 23.75], [9.22, 4.12, 23.1], [4.23, 0.29, 24.57], [3.29, 1.64, 24.95], [5.48, 7.1, 6.72], [6.66, 7.49, 7.57], [7.25, 8.96, 7.85], [7.48, 6.5, 8.54], [7.28, 4.99, 9.06], [5.5, 9.76, 9.59], [8.01, 9.75, 10.29], [4.76, 5.02, 10.81], [4.94, 6.55, 11.3], [4.8, 9.05, 12.05], [4.61, 7.53, 12.54], [8.13, 7.26, 13.04], [5.61, 7.26, 13.78], [7.13, 7.53, 14.27], [7.31, 9.05, 14.76], [7.45, 6.54, 15.51], [7.26, 5.02, 16.0], [5.48, 9.76, 16.49], [7.99, 9.76, 17.24], [4.75, 5.02, 17.73], [4.94, 6.54, 18.22], [4.8, 9.05, 18.96], [4.61, 7.53, 19.45], [8.11, 7.6, 20.02], [5.63, 7.23, 20.7], [7.11, 7.58, 21.3], [6.86, 8.94, 22.19], [7.83, 6.48, 22.27], [7.8, 4.91, 22.69], [5.73, 0.4, 23.88], [8.45, 0.02, 24.3], [5.47, 5.65, 24.73], [5.05, 7.25, 24.91], [9.05, 4.76, 43.68], [0.31, 3.95, 43.22], [1.87, 4.51, 43.32], [2.51, 5.56, 43.3], [6.73, 3.17, 43.28], [7.75, 4.43, 42.7], [0.2, 2.45, 42.42], [8.28, 3.94, 41.09], [9.26, 2.52, 40.98], [8.32, 1.12, 40.84], [0.41, 7.02, 40.49], [9.65, 6.19, 40.16], [8.36, 5.12, 39.84], [0.36, 2.64, 39.69], [8.64, 4.32, 38.34], [0.04, 3.42, 38.19], [1.26, 4.52, 37.8], [2.16, 5.3, 37.64], [6.63, 2.69, 37.47], [7.45, 4.13, 37.12], [-0.04, 2.19, 36.97], [8.24, 3.87, 35.6], [9.21, 2.46, 35.46], [8.4, 1.02, 35.1], [0.39, 6.97, 34.93], [9.55, 6.19, 34.77], [8.33, 5.09, 34.39], [0.36, 2.65, 34.23], [8.64, 4.32, 32.88], [0.04, 3.42, 32.73], [1.26, 4.52, 32.34], [2.16, 5.3, 32.18], [6.63, 2.69, 32.01], [7.45, 4.13, 31.66], [-0.04, 2.19, 31.51], [8.31, 3.91, 30.2], [9.32, 2.55, 29.94], [8.44, 1.21, 29.41], [0.49, 7.09, 29.55], [9.67, 6.27, 29.7], [8.46, 5.23, 29.12], [0.53, 2.8, 28.76], [8.84, 4.49, 27.65], [0.39, 3.86, 27.39], [1.55, 5.12, 27.51], [2.22, 5.98, 26.98], [7.12, 2.8, 26.19], [7.74, 4.39, 26.32], [0.72, 3.11, 25.81], [2.53, 1.41, 43.68], [3.84, 0.61, 43.22], [5.41, 1.16, 43.32], [6.04, 2.21, 43.3], [-0.33, 9.86, 43.28], [1.23, 1.09, 42.7], [3.18, 9.14, 42.42], [1.76, 0.59, 41.09], [2.19, 9.21, 40.98], [1.25, 7.81, 40.84], [3.94, 3.68, 40.49], [3.14, 2.85, 40.16], [1.84, 1.78, 39.84], [3.34, 9.33, 39.69], [2.12, 0.97, 38.34], [3.58, 0.08, 38.19], [4.8, 1.17, 37.8], [5.69, 1.96, 37.64], [-0.43, 9.38, 37.47], [0.93, 0.78, 37.12], [2.94, 8.88, 36.97], [1.72, 0.52, 35.6], [2.15, 9.14, 35.46], [1.33, 7.71, 35.1], [3.92, 3.63, 34.93], [3.03, 2.85, 34.77], [1.81, 1.75, 34.39], [3.34, 9.34, 34.23], [2.12, 0.97, 32.88], [3.58, 0.08, 32.73], [4.8, 1.17, 32.34], [5.69, 1.96, 32.18], [-0.43, 9.38, 32.01], [0.93, 0.78, 31.66], [2.94, 8.88, 31.51], [1.74, 0.56, 30.11], [2.24, 9.24, 29.96], [1.4, 7.86, 29.41], [3.99, 3.69, 29.58], [3.18, 2.81, 29.71], [1.96, 1.87, 28.99], [3.55, 9.54, 28.85], [2.51, 1.35, 27.42], [4.05, 0.5, 27.43], [5.37, 1.62, 27.39], [6.23, 2.22, 26.78], [9.52, 8.06, 25.05], [1.85, 1.72, 25.83], [3.78, 9.51, 26.07], [5.52, 8.1, 43.68], [6.82, 7.3, 43.22], [8.39, 7.85, 43.32], [9.02, 8.9, 43.3], [3.2, 6.52, 43.28], [4.22, 7.78, 42.7], [6.71, 5.8, 42.42], [4.74, 7.28, 41.09], [5.72, 5.87, 40.98], [4.79, 4.46, 40.84], [7.47, 0.33, 40.49], [6.12, 9.54, 40.16], [4.83, 8.47, 39.84], [6.87, 5.98, 39.69], [5.1, 7.66, 38.34], [6.56, 6.77, 38.19], [7.78, 7.86, 37.8], [8.67, 8.65, 37.64], [3.1, 6.03, 37.47], [3.91, 7.47, 37.12], [6.47, 5.54, 36.97], [4.71, 7.21, 35.6], [5.68, 5.8, 35.46], [4.87, 4.36, 35.1], [7.46, 0.28, 34.93], [6.01, 9.54, 34.77], [4.79, 8.44, 34.39], [6.87, 5.99, 34.23], [5.1, 7.66, 32.88], [6.56, 6.77, 32.73], [7.78, 7.86, 32.34], [8.67, 8.65, 32.18], [3.1, 6.03, 32.01], [3.91, 7.47, 31.66], [6.47, 5.54, 31.51], [4.73, 7.26, 30.16], [5.72, 5.86, 30.0], [4.84, 4.53, 29.47], [7.59, 0.36, 29.49], [6.26, 9.48, 29.55], [4.96, 8.54, 29.04], [6.99, 6.09, 28.89], [5.31, 7.78, 27.53], [6.64, 6.74, 27.37], [8.07, 7.54, 26.91], [8.77, 7.79, 25.97], [2.88, 6.86, 26.49], [4.22, 7.87, 26.21], [6.35, 5.44, 26.26]], "relaxed_positions_A": [[0.73, 2.08, 6.72], [1.91, 2.48, 7.57], [2.5, 3.94, 7.85], [2.73, 1.49, 8.54], [1.98, 10.01, 9.06], [0.75, 4.74, 9.59], [3.26, 4.74, 10.29], [-0.54, 10.03, 10.81], [0.19, 1.53, 11.3], [0.05, 4.03, 12.05], [-0.14, 2.51, 12.54], [3.38, 2.24, 13.04], [0.86, 2.24, 13.78], [2.38, 2.51, 14.27], [2.56, 4.03, 14.76], [2.7, 1.53, 15.51], [2.51, 0.0, 16.0], [0.73, 4.75, 16.49], [3.24, 4.75, 17.24], [0.0, 0.0, 17.73], [0.19, 1.53, 18.22], [0.05, 4.03, 18.96], [-0.14, 2.51, 19.45], [3.36, 2.38, 19.97], [0.87, 2.41, 20.71], [2.38, 2.58, 21.24], [2.7, 3.94, 22.06], [2.58, 1.36, 22.27], [1.71, 9.85, 22.51], [1.39, 5.02, 24.09], [4.04, 5.04, 24.15], [9.46, 9.62, 24.35], [0.87, 0.54, 25.28], [0.45, 7.1, 6.72], [1.63, 7.49, 7.57], [2.22, 8.96, 7.85], [2.46, 6.5, 8.54], [2.25, 4.99, 9.06], [0.48, 9.76, 9.59], [2.99, 9.75, 10.29], [-0.26, 5.02, 10.81], [-0.09, 6.55, 11.3], [-0.22, 9.05, 12.05], [-0.41, 7.53, 12.54], [3.1, 7.26, 13.04], [0.59, 7.26, 13.78], [2.1, 7.53, 14.27], [2.29, 9.05, 14.76], [2.43, 6.54, 15.51], [2.24, 5.02, 16.0], [0.45, 9.76, 16.49], [2.96, 9.76, 17.24], [-0.27, 5.02, 17.73], [-0.09, 6.54, 18.22], [-0.22, 9.05, 18.96], [-0.41, 7.53, 19.45], [3.11, 7.1, 19.85], [0.57, 7.01, 20.64], [2.09, 7.35, 21.06], [2.1, 8.96, 21.24], [2.6, 6.54, 22.37], [2.72, 5.13, 23.17], [0.14, 9.6, 22.9], [2.74, 9.38, 23.66], [0.06, 4.21, 24.51], [8.86, 4.94, 25.26], [5.75, 2.08, 6.72], [6.93, 2.48, 7.57], [7.52, 3.94, 7.85], [7.76, 1.49, 8.54], [7.0, 10.01, 9.06], [5.78, 4.74, 9.59], [8.29, 4.74, 10.29], [4.49, 10.03, 10.81], [5.21, 1.53, 11.3], [5.08, 4.03, 12.05], [4.89, 2.51, 12.54], [8.4, 2.24, 13.04], [5.89, 2.24, 13.78], [7.4, 2.51, 14.27], [7.59, 4.03, 14.76], [7.72, 1.53, 15.51], [7.54, 0.0, 16.0], [5.75, 4.75, 16.49], [8.26, 4.75, 17.24], [5.03, 0.0, 17.73], [5.21, 1.53, 18.22], [5.08, 4.03, 18.96], [4.89, 2.51, 19.45], [8.42, 2.15, 19.96], [5.85, 2.09, 20.65], [7.35, 2.46, 21.12], [7.35, 4.04, 21.42], [7.61, 1.55, 22.42], [7.24, 0.18, 23.19], [6.55, 4.95, 23.74], [9.22, 4.11, 23.09], [4.23, 0.29, 24.56], [3.29, 1.64, 24.94], [5.48, 7.1, 6.72], [6.66, 7.49, 7.57], [7.25, 8.96, 7.85], [7.48, 6.5, 8.54], [7.28, 4.99, 9.06], [5.5, 9.76, 9.59], [8.01, 9.75, 10.29], [4.76, 5.02, 10.81], [4.94, 6.55, 11.3], [4.8, 9.05, 12.05], [4.61, 7.53, 12.54], [8.13, 7.26, 13.04], [5.61, 7.26, 13.78], [7.13, 7.53, 14.27], [7.31, 9.05, 14.76], [7.45, 6.54, 15.51], [7.26, 5.02, 16.0], [5.48, 9.76, 16.49], [7.99, 9.76, 17.24], [4.75, 5.02, 17.73], [4.94, 6.54, 18.22], [4.8, 9.05, 18.96], [4.61, 7.53, 19.45], [8.11, 7.59, 20.02], [5.63, 7.23, 20.7], [7.11, 7.58, 21.3], [6.85, 8.95, 22.16], [7.83, 6.48, 22.27], [7.8, 4.91, 22.69], [5.73, 0.39, 23.87], [8.44, 0.02, 24.29], [5.47, 5.65, 24.73], [5.06, 7.26, 24.89], [9.06, 4.77, 43.69], [0.32, 3.96, 43.23], [1.89, 4.52, 43.33], [2.52, 5.56, 43.3], [6.75, 3.18, 43.29], [7.76, 4.44, 42.7], [0.21, 2.46, 42.43], [8.29, 3.94, 41.09], [9.27, 2.53, 40.98], [8.34, 1.13, 40.84], [0.42, 7.03, 40.49], [9.67, 6.2, 40.16], [8.38, 5.13, 39.84], [0.37, 2.64, 39.69], [8.65, 4.32, 38.35], [0.06, 3.43, 38.19], [1.28, 4.53, 37.81], [2.17, 5.31, 37.64], [6.65, 2.7, 37.48], [7.46, 4.14, 37.12], [-0.03, 2.2, 36.98], [8.26, 3.88, 35.61], [9.23, 2.46, 35.46], [8.41, 1.03, 35.1], [0.41, 6.98, 34.94], [9.56, 6.2, 34.77], [8.34, 5.1, 34.39], [0.37, 2.65, 34.24], [8.65, 4.32, 32.89], [0.06, 3.43, 32.73], [1.28, 4.53, 32.35], [2.17, 5.31, 32.18], [6.65, 2.7, 32.02], [7.46, 4.14, 31.66], [-0.03, 2.2, 31.52], [8.32, 3.92, 30.2], [9.33, 2.55, 29.95], [8.46, 1.2, 29.43], [0.51, 7.08, 29.56], [9.68, 6.27, 29.69], [8.46, 5.24, 29.12], [0.54, 2.8, 28.76], [8.84, 4.49, 27.64], [0.4, 3.86, 27.4], [1.57, 5.11, 27.5], [2.23, 5.97, 26.98], [7.13, 2.79, 26.18], [7.74, 4.39, 26.32], [0.71, 3.11, 25.8], [2.55, 1.42, 43.69], [3.86, 0.61, 43.23], [5.42, 1.17, 43.33], [6.05, 2.22, 43.3], [-0.32, 9.87, 43.29], [1.25, 1.1, 42.7], [3.2, 9.15, 42.43], [1.78, 0.6, 41.09], [2.21, 9.22, 40.98], [1.27, 7.82, 40.84], [3.96, 3.69, 40.49], [3.15, 2.86, 40.16], [1.86, 1.79, 39.84], [3.36, 9.33, 39.69], [2.14, 0.98, 38.35], [3.59, 0.08, 38.19], [4.81, 1.18, 37.81], [5.71, 1.96, 37.64], [-0.42, 9.39, 37.48], [0.94, 0.79, 37.12], [2.96, 8.89, 36.98], [1.74, 0.53, 35.61], [2.16, 9.15, 35.46], [1.35, 7.72, 35.1], [3.94, 3.63, 34.94], [3.05, 2.85, 34.77], [1.83, 1.76, 34.39], [3.35, 9.34, 34.24], [2.14, 0.98, 32.89], [3.59, 0.08, 32.73], [4.81, 1.18, 32.35], [5.71, 1.96, 32.18], [-0.42, 9.39, 32.02], [0.94, 0.79, 31.66], [2.96, 8.89, 31.52], [1.75, 0.56, 30.11], [2.26, 9.24, 29.96], [1.44, 7.85, 29.44], [4.0, 3.69, 29.58], [3.19, 2.81, 29.68], [1.96, 1.86, 28.98], [3.55, 9.54, 28.84], [2.51, 1.34, 27.41], [4.05, 0.5, 27.42], [5.38, 1.61, 27.37], [6.24, 2.21, 26.77], [9.52, 8.06, 25.04], [1.85, 1.72, 25.82], [3.78, 9.51, 26.05], [5.53, 8.11, 43.69], [6.84, 7.3, 43.23], [8.41, 7.86, 43.33], [9.04, 8.91, 43.3], [3.22, 6.53, 43.29], [4.23, 7.79, 42.7], [6.73, 5.81, 42.43], [4.76, 7.29, 41.09], [5.74, 5.87, 40.98], [4.8, 4.47, 40.84], [7.49, 0.34, 40.49], [6.14, 9.55, 40.16], [4.84, 8.48, 39.84], [6.89, 5.99, 39.69], [5.12, 7.67, 38.35], [6.58, 6.77, 38.19], [7.79, 7.87, 37.81], [8.69, 8.65, 37.64], [3.12, 6.04, 37.48], [3.93, 7.48, 37.12], [6.49, 5.55, 36.98], [4.72, 7.22, 35.61], [5.7, 5.81, 35.46], [4.88, 4.37, 35.1], [7.47, 0.29, 34.94], [6.03, 9.54, 34.77], [4.81, 8.45, 34.39], [6.89, 6.0, 34.24], [5.12, 7.67, 32.89], [6.58, 6.77, 32.73], [7.79, 7.87, 32.35], [8.69, 8.65, 32.18], [3.12, 6.04, 32.02], [3.93, 7.48, 31.66], [6.49, 5.55, 31.52], [4.74, 7.27, 30.16], [5.72, 5.87, 30.01], [4.86, 4.52, 29.48], [7.62, 0.34, 29.49], [6.28, 9.47, 29.54], [4.97, 8.54, 29.03], [6.99, 6.1, 28.9], [5.31, 7.78, 27.52], [6.64, 6.75, 27.36], [8.09, 7.55, 26.92], [8.78, 7.8, 25.96], [2.89, 6.86, 26.48], [4.22, 7.87, 26.19], [6.35, 5.44, 26.25]], "largest_force_eV_per_A": 0.035}, "notes_on_the_results": {"warnings": ["The joined cell has rearranged, moving an atom of O in SiO₂ by 2.0 Å and an atom of N in Si₂CN₄ by 2.0 Å, and another search could end elsewhere.", "Alone, the slab of SiO₂ has rearranged, moving an atom of O by 2.7 Å. Its bare levels are that slab's, and the work is measured against it.", "The method joins the film to the table's slab again only where under 0.5 J/m² of work is left, so this joined cell is the search's own, and may not be the lowest. A lower one would have a higher work, and could have another line-up and dipole.", "The comparison with measurements had each search's own bare slabs and joined cell, so it doesn't test a work that is found this way."]}, "run_times": ["structure search with the learned potential PET-MAD and D3 (279 atoms): 760 s on 16 vCPUs (Intel Xeon).", "r²SCAN+rVV10 potentials and edges of a bulk crystal in our DFT code, 2 runs (6 to 14 atoms): 5 to 6 s each on 16 vCPUs (AMD EPYC).", "HSE06 band edges of a bulk crystal in our DFT code, 2 runs (6 to 14 atoms): 8 to 16 s each on 16 vCPUs (AMD EPYC).", "r²SCAN+rVV10 relaxation of a slab in our DFT code, 3 runs (132 to 279 atoms): 114 to 504 s each on 16 vCPUs (AMD EPYC).", "r²SCAN+rVV10 single point of a slab in our DFT code, 3 runs (132 to 279 atoms): 56 to 142 s each on 16 vCPUs (AMD EPYC).", "r²SCAN+rVV10 single point of the table's slab in our DFT code (132 atoms): 24 s on 16 vCPUs (AMD EPYC).", "HSE06 band edges of SiO₂, at listed points and over the zone, in our DFT code (6 atoms): 9 s on 16 vCPUs (AMD EPYC).", "HSE06 band edges of Si₂CN₄, at listed points and over the zone, in our DFT code (14 atoms): 15 s on 16 vCPUs (Intel Xeon)."]}